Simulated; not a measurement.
{"series": "Thermal ALD from MoF5 and NH3", "what_changes": "the film or its face", "about": "These values are gathered from the members' own records, and the series may have further members that aren't given here. A pair of members is compared in the methods that have both. The methods disagree on it if two put it in opposite orders, each by more than any stated margin, and it's otherwise too close to tell if one is within that margin. Signs are counted likewise. A percentage is null where the mean size is within the margin. Agreement between methods doesn't show that they're right.", "quantities": [{"quantity": "the lowest temperature at which the precursor by itself goes on depositing its metal, or a carbide, nitride, oxide or phosphide of it, in K", "methods_and_checks": ["Our own mean-field simulations of thermal ALD on one face of the film, every 25 °C from 50 to 650 °C, with rate constants from plane-wave DFT: rev-vdW-DF2's structures and vibrations, and each functional's single points. Doses are 10 Pa of the precursor for 2 s and 100 Pa of each co-reactant for 10 s. optB88-vdW is close kin to rev-vdW-DF2, and RPBE has no dispersion, which can give a molecule a false barrier to landing. The model has only the film's own surface and buries free carbon only where a quantity says so, so it can miss the decomposition that ends a real window. It assumes that by-products never return, so that an uphill cycle can run, that a dose of Si or B limits itself, and that just one layer of a compound film can react in a cycle, and mixes freely. It also assumes that H and a co-reactant's own species don't crowd the precursor's, though in DFT's layers they do. Many windows rest on that, so a note gives rev-vdW-DF2's value with shared crowding where it differs. Each cycle has its own list of steps, whose choice can change a carbon-bearing precursor's growth hundreds of times, and decide whether there is any. A full layer can jam, since a step's products need their whole size in it, which can give a false lack of growth. Growth can be very sensitive to those sizes: making one residue 7% smaller cut one cycle's a hundredfold, and giving fragments that differ only in H their own sizes, in place of one, moved some onsets by over 200 K, in several functionals alike. Growth counts as the film's where it's near its composition, the precursor doesn't go on depositing with its residues, and no one foreign solid stays favoured, with over one atom a nm² of its foreign elements on the face, through all the doses (in unlimited growth, the precursor's) of the last cycle, or of most of the last ones where they swing. One usually is after some dose, so a real film may be impure. Growth doesn't count as self-limited where a longer dose of the precursor, or of a co-reactant with Al or Zn, was found to raise the deposit steeply, to several layers. All four functionals put every checked deposition from a halide, a carbonyl or RuO4 too far uphill, by about half of its enthalpy's mean size, so a lack of growth, or etching, may be false even where they agree. This model missed our pass mark against published processes (70% of each outcome right, and temperatures within 50 K, better than guessing their median and 75% in order). So did an earlier version, whose cases guided its changes. It ran at its own doses, on flat faces, and is fitted to no case, but wasn't built blind to any. Growth counted, self-limited or not, at any temperature that the paper tried, unless one foreign solid stayed favoured. The figures are rev-vdW-DF2's. Its new cases are too few for a pass. Of 6 processes that grew the metal, it grew it in 3, but all of those are just old cases with one more dose. In 6 that grew an oxide or a nitride, it grew no metal, but nothing else either. For 7 precursors, its temperatures of decomposition were a mean 219 K from the published ones (42% of the absolute temperature; +162 K with its sign), or 120 K (23%; +40 K) if their carbon can become graphite, against 85 K for guessing their median. Many of the published ones are only upper bounds, and one is disputed. On the old cases, which are no test of the changes, it grew the metal in 19 of the 24 that did (RPBE in 4, and rev-vdW-DF2 in 2 if every adsorbate crowds every other), and wrongly in 3 of the 11 that didn't. It was off by 78 K (16%; +58 K) in 18 lowest reported temperatures of growth, against 47 K for guessing, and by 267 K (50%; +255 K) in 8 of decomposition, or 126 K (24%; +37 K) with graphite, against 86 K. Temperatures outside 50 to 650 °C count as those ends, and without graphite 9 of the 15 precursors didn't decompose below 650 °C. Most of the processes that grew the metal burn the ligands of Ru, Rh or Ir, and none confirms the model's growth from a chloride, or of a silicide or an aluminide. The model also missed our pass mark on published processes for Co, Cu, Ni, Pt, W and four nitrides, with no silicide or aluminide among them. They were listed beforehand, but the model was then changed after runs on closely related cycles, and a few weren't calculated. In rev-vdW-DF2 it grew the metal in 13 of 15 that did (7 if every adsorbate crowds every other, and 4 in RPBE), though two of those were only a Cu precursor's own decomposition. The count stayed at 13 until more of nitrogen's steps were added, which made it 14, but that came after these results had been seen, so the gain is no test. It grew the metal in just 2 of 12 more that had been set aside as poorer tests. It grew a conducting nitride in 2 of 10 that did, and only from 450 °C. Of 28 that gave an oxide, another nitride or nothing, it wrongly grew the conductor in 11 (4 with that crowding), and nothing in 14. With O₂ or O₃ as the only co-reactant, all 12 processes of Co, Cu, Ni and W really gave oxides, but it gave the metal in 7. It was off by a mean 122 K (23% of the absolute temperature; +89 K with its sign) in 11 lowest reported temperatures of growth, most of all on the nitrides, against 79 K for guessing their median. In 11 temperatures of decomposition, many only bounds and none on Cu or Ni, it was off by 264 K (51%; +264 K), or 135 K (26%; +84 K) with graphite, against 66 K. Those figures count as 650 °C the 2 that didn't grow below that, and the 7 that didn't decompose (1 with graphite)."], "members": [{"member": "Mo(110)", "note": "None up to 923 K in rev-vdW-DF2 and RPBE. MoF4 leaves as fast as its vapour pressure in the model allows at 100 °C in rev-vdW-DF2; 175 to 225 °C in r²SCAN+rVV10; 150 to 175 °C in optB88-vdW. That rate is an upper bound, and the pressure can be several powers of ten off, so any etching, onset or end of growth there is unsure.", "r²SCAN+rVV10": 448.0, "optB88-vdW": 423.0}, {"member": "β-Mo₂N(001)", "note": "None up to 923 K in r²SCAN+rVV10, optB88-vdW and RPBE. On a nitride the model has only some of the states through which a real cycle may run, and the metal has to lose its halogens and organic ligands before it joins the film. That can decide the outcome, so a lack of growth may be false. Any metal from the precursor by itself grows at this compound face's rates, though it would soon cover the face, so such growth may be false. MoF4 leaves as fast as its vapour pressure in the model allows at 225 to 300 °C in r²SCAN+rVV10; 200 to 250 °C in optB88-vdW. That rate is an upper bound, and the pressure can be several powers of ten off, so any etching, onset or end of growth there is unsure.", "rev-vdW-DF2": 873.0}]}, {"quantity": "the width of the film's window of self-limited growth up to 400 °C, in K (25 for each temperature in it)", "methods_and_checks": ["Our own mean-field simulations of thermal ALD on one face of the film, every 25 °C from 50 to 650 °C, with rate constants from plane-wave DFT: rev-vdW-DF2's structures and vibrations, and each functional's single points. Doses are 10 Pa of the precursor for 2 s and 100 Pa of each co-reactant for 10 s. optB88-vdW is close kin to rev-vdW-DF2, and RPBE has no dispersion, which can give a molecule a false barrier to landing. The model has only the film's own surface and buries free carbon only where a quantity says so, so it can miss the decomposition that ends a real window. It assumes that by-products never return, so that an uphill cycle can run, that a dose of Si or B limits itself, and that just one layer of a compound film can react in a cycle, and mixes freely. It also assumes that H and a co-reactant's own species don't crowd the precursor's, though in DFT's layers they do. Many windows rest on that, so a note gives rev-vdW-DF2's value with shared crowding where it differs. Each cycle has its own list of steps, whose choice can change a carbon-bearing precursor's growth hundreds of times, and decide whether there is any. A full layer can jam, since a step's products need their whole size in it, which can give a false lack of growth. Growth can be very sensitive to those sizes: making one residue 7% smaller cut one cycle's a hundredfold, and giving fragments that differ only in H their own sizes, in place of one, moved some onsets by over 200 K, in several functionals alike. Growth counts as the film's where it's near its composition, the precursor doesn't go on depositing with its residues, and no one foreign solid stays favoured, with over one atom a nm² of its foreign elements on the face, through all the doses (in unlimited growth, the precursor's) of the last cycle, or of most of the last ones where they swing. One usually is after some dose, so a real film may be impure. Growth doesn't count as self-limited where a longer dose of the precursor, or of a co-reactant with Al or Zn, was found to raise the deposit steeply, to several layers. All four functionals put every checked deposition from a halide, a carbonyl or RuO4 too far uphill, by about half of its enthalpy's mean size, so a lack of growth, or etching, may be false even where they agree. This model missed our pass mark against published processes (70% of each outcome right, and temperatures within 50 K, better than guessing their median and 75% in order). So did an earlier version, whose cases guided its changes. It ran at its own doses, on flat faces, and is fitted to no case, but wasn't built blind to any. Growth counted, self-limited or not, at any temperature that the paper tried, unless one foreign solid stayed favoured. The figures are rev-vdW-DF2's. Its new cases are too few for a pass. Of 6 processes that grew the metal, it grew it in 3, but all of those are just old cases with one more dose. In 6 that grew an oxide or a nitride, it grew no metal, but nothing else either. For 7 precursors, its temperatures of decomposition were a mean 219 K from the published ones (42% of the absolute temperature; +162 K with its sign), or 120 K (23%; +40 K) if their carbon can become graphite, against 85 K for guessing their median. Many of the published ones are only upper bounds, and one is disputed. On the old cases, which are no test of the changes, it grew the metal in 19 of the 24 that did (RPBE in 4, and rev-vdW-DF2 in 2 if every adsorbate crowds every other), and wrongly in 3 of the 11 that didn't. It was off by 78 K (16%; +58 K) in 18 lowest reported temperatures of growth, against 47 K for guessing, and by 267 K (50%; +255 K) in 8 of decomposition, or 126 K (24%; +37 K) with graphite, against 86 K. Temperatures outside 50 to 650 °C count as those ends, and without graphite 9 of the 15 precursors didn't decompose below 650 °C. Most of the processes that grew the metal burn the ligands of Ru, Rh or Ir, and none confirms the model's growth from a chloride, or of a silicide or an aluminide. The model also missed our pass mark on published processes for Co, Cu, Ni, Pt, W and four nitrides, with no silicide or aluminide among them. They were listed beforehand, but the model was then changed after runs on closely related cycles, and a few weren't calculated. In rev-vdW-DF2 it grew the metal in 13 of 15 that did (7 if every adsorbate crowds every other, and 4 in RPBE), though two of those were only a Cu precursor's own decomposition. The count stayed at 13 until more of nitrogen's steps were added, which made it 14, but that came after these results had been seen, so the gain is no test. It grew the metal in just 2 of 12 more that had been set aside as poorer tests. It grew a conducting nitride in 2 of 10 that did, and only from 450 °C. Of 28 that gave an oxide, another nitride or nothing, it wrongly grew the conductor in 11 (4 with that crowding), and nothing in 14. With O₂ or O₃ as the only co-reactant, all 12 processes of Co, Cu, Ni and W really gave oxides, but it gave the metal in 7. It was off by a mean 122 K (23% of the absolute temperature; +89 K with its sign) in 11 lowest reported temperatures of growth, most of all on the nitrides, against 79 K for guessing their median. In 11 temperatures of decomposition, many only bounds and none on Cu or Ni, it was off by 264 K (51%; +264 K), or 135 K (26%; +84 K) with graphite, against 66 K. Those figures count as 650 °C the 2 that didn't grow below that, and the 7 that didn't decompose (1 with graphite)."], "members": [{"member": "Mo(110)", "note": "MoF4 leaves as fast as its vapour pressure in the model allows at 100 °C in rev-vdW-DF2; 175 to 225 °C in r²SCAN+rVV10; 150 to 175 °C in optB88-vdW. That rate is an upper bound, and the pressure can be several powers of ten off, so any etching, onset or end of growth there is unsure. Growth counts as self-limited at 525 to 650 °C in r²SCAN+rVV10; 500 to 650 °C in optB88-vdW, though it's unlimited at a lower temperature. Only thresholds tell the two apart, so it may still rise in step with the dose. Up to 400 °C the film is etched as MoF4 in only some functionals (325 to 400 °C in RPBE), so that may be their error.", "rev-vdW-DF2": 0.0, "r²SCAN+rVV10": 0.0, "optB88-vdW": 0.0, "RPBE": 0.0}, {"member": "β-Mo₂N(001)", "note": "On a nitride the model has only some of the states through which a real cycle may run, and the metal has to lose its halogens and organic ligands before it joins the film. That can decide the outcome, so a lack of growth may be false. In rev-vdW-DF2 a deposit of another composition grows at 500 to 650 °C, which doesn't count as the film. At 500 °C the solids gain 1.0 N for each Mo. Any metal from the precursor by itself grows at this compound face's rates, though it would soon cover the face, so such growth may be false. MoF4 leaves as fast as its vapour pressure in the model allows at 225 to 300 °C in r²SCAN+rVV10; 200 to 250 °C in optB88-vdW. That rate is an upper bound, and the pressure can be several powers of ten off, so any etching, onset or end of growth there is unsure. Near or below the simulated amounts of N*, DFT's layers rebuild the face or react, so their saturation is unsure, and a real face may go on reacting.", "rev-vdW-DF2": 0.0, "r²SCAN+rVV10": 0.0, "optB88-vdW": 0.0, "RPBE": 0.0}], "agreement": {"margin": 25.0, "all methods but RPBE": {"on_each_member's_sign": {"agree": 0, "disagree": 0, "too_close_to_tell": 2}, "on_each_pair's_order": {"agree": 0, "disagree": 0, "too_close_to_tell": 1}}, "all methods": {"on_each_member's_sign": {"agree": 0, "disagree": 0, "too_close_to_tell": 2}, "on_each_pair's_order": {"agree": 0, "disagree": 0, "too_close_to_tell": 1}}, "r²SCAN+rVV10 against rev-vdW-DF2": {"on_each_member's_sign": {"agree": 0, "disagree": 0, "too_close_to_tell": 2}, "on_each_pair's_order": {"agree": 0, "disagree": 0, "too_close_to_tell": 1}, "mean_difference": 0.0, "mean_absolute_difference_as_percent_of_the_mean_size": null, "mean_absolute_difference_in_changes_between_members_as_percent_of_their_mean_size": null}, "optB88-vdW against rev-vdW-DF2": {"on_each_member's_sign": {"agree": 0, "disagree": 0, "too_close_to_tell": 2}, "on_each_pair's_order": {"agree": 0, "disagree": 0, "too_close_to_tell": 1}, "mean_difference": 0.0, "mean_absolute_difference_as_percent_of_the_mean_size": null, "mean_absolute_difference_in_changes_between_members_as_percent_of_their_mean_size": null}, "RPBE against rev-vdW-DF2": {"on_each_member's_sign": {"agree": 0, "disagree": 0, "too_close_to_tell": 2}, "on_each_pair's_order": {"agree": 0, "disagree": 0, "too_close_to_tell": 1}, "mean_difference": 0.0, "mean_absolute_difference_as_percent_of_the_mean_size": null, "mean_absolute_difference_in_changes_between_members_as_percent_of_their_mean_size": null}}}]}